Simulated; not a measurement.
{"material": "amorphous Si₆₆Y₃₄ oxynitride with 40% N", "family": "silicate, aluminate and oxynitride glasses", "design": {"Al": 0, "Mg": 0, "Sr": 0, "La": 0, "Y": 34, "Sc": 0, "Ta": 0, "Ti": 0, "nitrogen": 40}, "nominal_atomic_percent": {"Si": 26.14, "Y": 13.46, "O": 36.24, "N": 24.16}, "method": "One small cell of this glass, which a learned potential quenched from the melt. r²SCAN in the DFT code relaxed the atoms without spin, in a cell whose volume the potential had set, and HSE06 was run on the result. A gap lies between a cell's highest filled and lowest empty levels at Γ, so tail and defect states count. The formation energy is from the elements' crystals and O₂ and N₂ molecules, with no correction. The quench is many orders of magnitude faster than any real melt's, and the glass has no hydrogen or pores, so a deposited film may be denser or lighter. This composition may crystallise, unmix or lose nitrogen when it is really melted.", "check_against_measurements": "None of these values has been checked against measurements.", "atoms_in_the_cell": {"N": 19, "O": 28, "Si": 20, "Y": 11}, "shows_crystalline_order": false, "formation_energy_ev_per_atom": -2.442, "r2scan_gap_ev": 3.701, "hse06_gap_ev": 4.573, "relaxation": {"converged": true, "steps": 7, "energy_change_ev": -0.109, "largest_force_left_ev_per_angstrom": 0.043}, "structure_from_the_learned_potential": {"cubic_cell_side_angstrom": 10.012, "positions_angstrom": {"N": [[0.351, 0.114, 0.708], [4.064, 7.772, 9.578], [5.96, 2.604, 4.56], [1.844, 3.854, 9.465], [0.543, 6.369, 9.532], [2.107, 5.878, 4.554], [6.968, 0.926, 8.119], [3.304, 2.185, 4.274], [0.234, 5.751, 2.426], [7.556, 0.612, 0.893], [4.916, 9.876, 4.367], [4.997, 1.108, 9.606], [2.893, 5.745, 1.247], [1.416, 4.758, 6.911], [4.101, 4.512, 5.78], [8.543, 8.763, 9.076], [1.976, 8.061, 1.547], [4.516, 4.951, 9.035], [4.9, 7.846, 2.172]], "O": [[9.415, 3.918, 8.323], [3.802, 3.211, 1.109], [0.832, 2.05, 5.266], [1.392, 3.196, 2.843], [2.899, 0.594, 1.201], [4.889, 2.324, 7.045], [8.363, 8.245, 1.628], [8.168, 9.075, 6.386], [2.554, 9.416, 5.988], [9.578, 0.926, 7.589], [7.11, 6.241, 0.447], [4.685, 9.632, 7.201], [3.274, 6.762, 7.217], [0.642, 8.24, 7.528], [1.335, 0.448, 3.259], [6.88, 4.324, 6.51], [9.164, 5.941, 4.918], [5.158, 1.499, 2.29], [6.057, 4.801, 2.767], [4.622, 7.668, 5.162], [8.649, 6.386, 7.692], [6.819, 3.061, 0.086], [5.945, 6.91, 7.912], [8.904, 3.654, 3.66], [6.863, 7.746, 4.003], [2.238, 1.205, 8.242], [9.327, 3.362, 1.169], [0.344, 8.046, 4.175]], "Si": [[9.596, 7.444, 8.499], [8.31, 9.945, 7.764], [5.292, 0.982, 7.9], [0.816, 4.834, 8.545], [1.246, 6.475, 1.159], [5.349, 8.294, 3.729], [1.586, 9.742, 1.749], [4.141, 1.606, 0.99], [4.103, 9.155, 5.686], [2.748, 5.571, 6.104], [0.567, 6.464, 4.136], [5.524, 3.545, 5.916], [3.298, 4.454, 0.078], [4.817, 1.516, 3.96], [4.417, 6.513, 8.422], [1.719, 1.945, 3.871], [8.807, 9.498, 0.716], [3.585, 7.404, 1.189], [6.75, 1.487, 9.771], [10.005, 3.983, 2.475]], "Y": [[7.723, 6.345, 2.52], [3.883, 4.584, 3.366], [6.339, 8.192, 0.146], [0.38, 9.604, 5.603], [7.04, 4.886, 8.847], [9.292, 4.003, 5.953], [0.38, 2.063, 9.462], [2.614, 2.686, 6.739], [7.291, 7.058, 6.079], [2.489, 9.099, 8.357], [7.125, 2.909, 2.437]]}}, "structure_relaxed_by_dft": {"cubic_cell_side_angstrom": 10.012, "positions_angstrom": {"N": [[0.344, 0.125, 0.697], [4.05, 7.759, 9.588], [5.936, 2.616, 4.537], [1.859, 3.845, 9.445], [0.549, 6.358, 9.517], [2.146, 5.903, 4.535], [6.956, 0.883, 8.146], [3.284, 2.195, 4.266], [0.252, 5.763, 2.433], [7.545, 0.539, 0.896], [4.889, 9.879, 4.342], [4.99, 1.113, 9.608], [2.888, 5.753, 1.227], [1.42, 4.784, 6.905], [4.113, 4.519, 5.773], [8.535, 8.732, 9.074], [1.973, 8.064, 1.542], [4.527, 4.946, 9.036], [4.899, 7.846, 2.175]], "O": [[9.444, 3.911, 8.313], [3.802, 3.212, 1.105], [0.818, 2.055, 5.272], [1.358, 3.2, 2.86], [2.879, 0.614, 1.213], [4.901, 2.337, 7.04], [8.462, 8.207, 1.643], [8.164, 9.078, 6.381], [2.547, 9.37, 5.976], [9.567, 0.907, 7.62], [7.135, 6.238, 0.452], [4.671, 9.659, 7.185], [3.276, 6.761, 7.229], [0.626, 8.221, 7.519], [1.31, 0.449, 3.262], [6.883, 4.324, 6.501], [9.197, 5.979, 4.913], [5.15, 1.507, 2.278], [6.08, 4.826, 2.777], [4.685, 7.681, 5.192], [8.632, 6.375, 7.667], [6.824, 3.023, 0.101], [5.943, 6.913, 7.934], [8.889, 3.709, 3.666], [6.877, 7.759, 3.995], [2.236, 1.193, 8.243], [9.307, 3.369, 1.183], [0.382, 8.068, 4.153]], "Si": [[9.578, 7.421, 8.488], [8.31, 9.921, 7.777], [5.285, 0.996, 7.904], [0.825, 4.835, 8.546], [1.248, 6.477, 1.147], [5.361, 8.294, 3.723], [1.568, 9.745, 1.748], [4.128, 1.607, 0.979], [4.103, 9.161, 5.676], [2.756, 5.593, 6.096], [0.601, 6.484, 4.114], [5.532, 3.55, 5.909], [3.301, 4.448, 0.076], [4.794, 1.521, 3.939], [4.411, 6.513, 8.434], [1.694, 1.944, 3.872], [8.818, 9.456, 0.703], [3.585, 7.41, 1.202], [6.739, 1.442, 9.798], [9.988, 4.002, 2.478]], "Y": [[7.77, 6.354, 2.533], [3.868, 4.544, 3.385], [6.339, 8.177, 0.136], [0.368, 9.581, 5.607], [7.013, 4.868, 8.878], [9.302, 4.061, 5.961], [0.397, 2.065, 9.466], [2.612, 2.704, 6.749], [7.241, 7.072, 6.094], [2.476, 9.076, 8.347], [7.11, 2.963, 2.455]]}}, "run_times": ["a learned potential's quench at 7 K/ps in LAMMPS, 4 melts to a run, 4 runs (399 to 404 atoms): 3,323 to 5,262 s each on 4 vCPUs (AMD EPYC, Intel Xeon).", "a learned potential's quench of 6 small cells in LAMMPS (78 atoms): 254 s on 4 vCPUs (AMD EPYC).", "r²SCAN relaxation, 6 runs (78 to 81 atoms): 19 to 42 s each on 16 vCPUs (AMD EPYC, Intel Xeon).", "r²SCAN single point, 6 runs (78 to 81 atoms): 5 to 15 s each on 16 vCPUs (AMD EPYC, Intel Xeon).", "HSE06 single point, 6 runs (78 to 81 atoms): 13 to 28 s each on 16 vCPUs (AMD EPYC, Intel Xeon)."]}